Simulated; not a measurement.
{"formula": "Sc2Ru3Si5", "space_group": "Ibam", "property": "Bader charges", "method": {"name": "r²SCAN, with Bader's analysis of the density", "program": "our DFT code", "known_error": "In our tests on over 100 crystals, our DFT code's and VASP's mean charges of an element differed by 0.01 e in the median, and by about 0.3 e at most, in perchlorates, where our DFT code's match a calculation with all the electrons."}, "notes": ["Sites are numbered by element in the order of the structure's list, and are given only where an element's atoms differ by 0.05 e or more.", "A Bader charge is not an oxidation state: in a salt it's usually smaller, and in an alloy it also counts how the atoms share the space.", "Our own script averages the atoms' charges, and gives any maximum of the density on a bond between two like atoms of a non-metal or metalloid to those atoms.", "Electrons between the atoms, as in an electride, count as an atom's unless the density has a maximum there."], "values": {"mean_charges_e": {"Sc": 1.64, "Ru": -1.35, "Si": 0.16}, "charges_of_unlike_sites_e": {"Ru1": -0.99, "Ru2": -1.53, "Si1": 0.41, "Si2": 0.03, "Si3": 0.16}, "mean_basin_volumes_Å3": {"Sc": 11.0, "Ru": 19.8, "Si": 14.3}}, "structure": {"cell": {"a": 9.366, "b": 12.045, "c": 5.424}, "sites": [["Sc", "8j", 0.2321, 0.3617, 0], ["Ru", "4a", 0, 0, 0.25], ["Ru", "8j", 0.0907, 0.6477, 0], ["Si", "4b", 0.5, 0, 0.25], ["Si", "8g", 0, 0.2053, 0.25], ["Si", "8j", 0.1733, 0.0935, 0]], "relaxed_in": "r²SCAN", "starting_structure": "a guess, made by putting other elements into a known structure and scaling its cell"}, "ground_state": {"method": "r²SCAN", "program": "our DFT code", "energy_above_hull_meV_per_atom": 32, "magnetic_order": "none"}, "run_times": {"this_property": ["Our DFT code, r²SCAN single point with Bader charges (20 atoms, 288 k-points): 22 s on 16 vCPUs (AMD EPYC)."]}}